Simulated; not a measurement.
{"property": "local vibrational modes of a defect", "host": "wurtzite GaN", "formula": "GaN", "defect": "Mn on a site of Ga paired with an interstitial H", "symbol": "Mn_Ga–H_i", "charge": "0", "space_group_of_the_host": "P6_3mc", "series": ["Local modes of an interstitial H paired with another defect, in wurtzite GaN", "Local modes of Mn_Ga–H_i in wurtzite GaN, by charge", "Local modes of Mn_Ga–H_i(0) across hosts"], "method": "Every value is calculated by DFT, and not measured, in the plane-wave PAW program VASP 6.6.1, and is in the meta-GGA r²SCAN unless it's under another method's name. The cell has 72 sites, on the lattice of r²SCAN in our DFT code, with one mean-value k-point, a cutoff of 500 eV and the PAW files Ga_d_GW, H_GW, Mn_pv and N_GW_new. Each run began with a rough one in PBEsol. The form and spin that it starts from were the lowest at this charge in HSE06, in a search of many sites, shapes and spins in our DFT code, on an earlier build, in which this charge is stable for some Fermi levels. That leaves out states whose carrier spreads into the host's bands. Such a search misses a lower form in about 4% of cases. r²SCAN relaxed that start, and moved the light atom (H#1) by ±0.02 Å along three axes. The other force constants began as the perfect supercell's in r²SCAN, with guessed springs for new bonds. Those that a local mode needs were then calculated, by further moves along it, until at least 95% of it lay along calculated moves. That analysis is by our own code. To compare methods, the screened hybrid HSE06 and the GGAs PBEsol and RPBE were each set to relax the defect in that cell, and to move it there along the highest of those modes, up to three (only the highest of a degenerate set), allowing for a small change in their shape. All keep that one lattice. Each method's own would change its values. A stretch's anharmonic levels solve Schrödinger's equation on r²SCAN's curve along that mode alone. That leaves out its coupling to bends, rotation and the neighbours' own motion, which matters most for H between two atoms or in a strong hydrogen bond. There is no dispersion term, spin–orbit coupling, temperature or zero-point expansion of the lattice.", "lab_check": "For modes of H, r²SCAN passed a check against 43 measured lines, mostly stretches, in Si, Ge, III–V and II–VI compounds and oxides. Taking the anharmonic fundamental where one is given, it was 3.3% off on average and 12% at worst, and its changes between defects in one host were 15% off, with the right sign in all 61 that were over 3%. Ten of those stretches have only a harmonic value, which was 5% too high on average. With the same anharmonic shifts, HSE06 was about 4% off (mostly too high), PBEsol 6% (mostly too low) and RPBE 3%. Over both H and heavier atoms, 45 isotope shifts were 4.6% off. Most of the measured lines were read in abstracts, reviews and tables, and no mode in a gap of the host's bands was among them.", "known_error": "In 95 defects in oxides, nitrides and other crystals with wide gaps, a cell of about twice this size changed local modes by 0.5% on average and 2.6% at most, but for one that relaxed otherwise. A 2×2×2 k-mesh changed those of about 120 defects by 0.2% on average and 3% at most. Harder PAW files at 950 eV changed 115 defects' modes by 0.5% on average and 7% at most. Moving every atom changed three defects' by at most 0.2%. A mode near a band's edge can count as local in one cell and not in another, and one can be missed if it's weakly localised, above all in a gap, or if it lies mostly on a displaced neighbour. Under 1,000 cm⁻¹ HSE06's values, which come from its forces, are now and then rough. ", "definitions": "A local mode here lies outside the perfect crystal's phonon bands (over 1% above their top, or in a gap and 2.5% clear of them), and has at least 30% of its kinetic energy on the light atoms and their neighbours. The defect's other atoms may have modes of their own, which are given apart, and only where they were calculated and lie over 2% above the bands. The point group is that of the atoms within about 3 Å of the defect, to 0.05 Å. Modes that it makes degenerate are given as one, at their mean, since the cell's shape and its k-points can split them, and can lower the point group too. Wavenumbers are harmonic unless they're called anharmonic, and are for each element's commonest isotope. Whether a mode shows in infrared absorption or Raman scattering isn't calculated. A light atom's force constants and own wavenumbers are with every other atom held, along its three principal axes, and aren't lines of a spectrum. Its quartiles are those of the wavenumbers among which its kinetic energy along that axis is shared once all atoms move. Inside the host's bands these are rough, since they rest mostly on the perfect crystal's force constants, and are no sharp lines. A small v is a vacancy.", "structure_in_r²SCAN": {"shape": "One Mn lies 0.70 Å from a 4-fold site of Ga, with 1 H at 1.89 Å, 4 N at 1.99 to 2.46 Å and 3 Ga at 2.73 Å. One H lies between the sites, with 1 N at 1.02 Å. Those two atoms are 1.89 Å apart.", "point_group": "C3v", "atoms_Å": {"H#1": "0.000 0.000 0.000", "N#2": "-0.001 0.001 1.018", "Mn#3": "0.000 0.000 -1.889"}, "largest_force_left_eV/Å": 0.01}, "electrons_in_r²SCAN": {"net_spin_μB": 5, "moments_in_the_atoms'_spheres_μB": {"N#2": 0.05, "Mn#3": 4.22}, "least_gap_within_one_spin_at_the_k_point_eV": 2.4, "energies_of_other_net_spins_above_it_unrelaxed_eV": {"3 μB": 1.52, "7 μB": 3.62}}, "top_of_the_host's_phonon_bands_in_r²SCAN": "742 cm⁻¹, from the force constants of a perfect cell of 156 sites. Those lack the long-range field of the longest longitudinal optical waves, which may lie higher, or in a gap. Without that field a gap among the optical bands can also close, and a mode in it then isn't listed.", "local_modes": [{"r²SCAN_wavenumber_cm⁻¹": 3399, "degeneracy": 1, "lies": "358% above the host's phonon bands", "motion": "It mainly stretches N#2–H#1.", "shares_of_its_kinetic_energy": {"H#1": 0.94, "N#2": 0.06}, "moves_for_a_longest_of_1": {"H#1": "0.00 0.00 -1.00", "N#2": "0.00 0.00 0.07"}, "changes_of_bonds_with_those_moves": {"H#1–N#2": 1.07, "H#1–Mn#3": -1.0}, "direction_of_H#1's_move": "0° from the c axis", "isotopes_in_r²SCAN": [{"change": "D in place of H at H#1", "wavenumber_cm⁻¹": 2473, "shift_cm⁻¹": -925.7, "ratio_of_H's_to_D's": 1.374}, {"change": "¹⁵N in place of ¹⁴N at N#2", "wavenumber_cm⁻¹": 3392, "shift_cm⁻¹": -6.4}], "anharmonic_in_r²SCAN": {"fundamental_cm⁻¹": 3241, "change_from_the_harmonic_%": -4.6, "first_overtone_cm⁻¹": 6333, "fundamental_with_D_cm⁻¹": 2389, "ratio_of_H's_to_D's": 1.357, "change_in_N#2–H#1_in_Å_and_energy_in_eV": ["-0.261 2.626", "-0.131 0.463", "0.000 0.000", "0.131 0.258", "0.261 0.799", "0.392 1.439"]}, "by_method_cm⁻¹": {"r²SCAN": 3399, "HSE06": 3546, "PBEsol": 3220, "RPBE": 3321}, "methods'_range_as_%_of_their_mean": 9.7}, {"r²SCAN_wavenumber_cm⁻¹": 760, "degeneracy": 2, "split_in_this_cell_into_cm⁻¹": [761, 759], "lies": "2% above the host's phonon bands, but so near them that the longest longitudinal optical waves, which the cell lacks, may reach it", "motion": "H#1 moves across its bond to N#2: a bend, or wag.", "shares_of_its_kinetic_energy": {"H#1": 0.42, "N#2": 0.28}, "isotopes_in_r²SCAN": [{"change": "D in place of H at H#1", "no_value": "It then mixes with other modes, or no longer counts as local."}], "by_method_cm⁻¹": {"r²SCAN": 761, "HSE06": 762, "PBEsol": 755, "RPBE": 746}, "methods'_range_as_%_of_their_mean": 2.1}, {"r²SCAN_wavenumber_cm⁻¹": 496, "degeneracy": 1, "lies": "in the gap between the host's phonon bands, from 342 to 538 cm⁻¹", "motion": "It's mostly a motion of other atoms, with under a tenth of its kinetic energy on H#1.", "shares_of_its_kinetic_energy": {"N#2": 0.68, "H#1": 0.04}, "moves_for_a_longest_of_1": {"H#1": "0.02 0.00 0.91", "N#2": "0.00 0.01 1.00", "Mn#3": "0.00 -0.01 -0.06"}, "changes_of_bonds_with_those_moves": {"H#1–Mn#3": 0.97}, "isotopes_in_r²SCAN": [{"change": "D in place of H at H#1", "wavenumber_cm⁻¹": 486, "shift_cm⁻¹": -10.0, "ratio_of_H's_to_D's": 1.021}, {"change": "¹⁵N in place of ¹⁴N at N#2", "wavenumber_cm⁻¹": 485, "shift_cm⁻¹": -11.8}], "by_method_cm⁻¹": {"r²SCAN": 496, "HSE06": 497, "PBEsol": 480, "RPBE": 487}, "methods'_range_as_%_of_their_mean": 3.4}], "light_atoms_in_r²SCAN": [{"atom": "H#1", "neighbours_Å": {"N#2": 1.018, "Mn#3": 1.889}, "angle_between_them_°": 180, "principal_axes": [{"axis": "0.00 0.00 1.00", "force_constant_eV/Å²": 40.4, "own_wavenumber_cm⁻¹": 3302, "quartiles_cm⁻¹": [3400, 3400, 3400]}, {"axis": "0.60 0.80 0.00", "force_constant_eV/Å²": 1.68, "own_wavenumber_cm⁻¹": 674, "quartiles_cm⁻¹": [590, 700, 760]}, {"axis": "0.80 -0.60 0.00", "force_constant_eV/Å²": 1.68, "own_wavenumber_cm⁻¹": 672, "quartiles_cm⁻¹": [580, 700, 760]}], "harmonic_zero_point_energy_saved_by_D_meV": 82}], "bonds_by_method_Å": {"H#1–N#2": {"r²SCAN": 1.018, "HSE06": 1.011, "PBEsol": 1.036, "RPBE": 1.024}}, "host_crystal": {"primitive_cell_Å": ["3.1839 0.0000 0.0000", "-1.5920 2.7574 0.0000", "0.0000 0.0000 5.1846"], "supercell_matrices": {"72 sites": [[-2, 1, 1], [2, -1, 1], [3, 3, 1]]}}, "run_times": ["r²SCAN relaxation, force constants and local modes, in VASP, in the small cell (73 atoms): 8,867 s on 16 vCPUs (AMD EPYC).", "HSE06 relaxation and displacements, in VASP, in the small cell (73 atoms): 11,465 s on 32 vCPUs (AMD EPYC).", "PBEsol relaxation and displacements, in VASP, in the small cell (73 atoms): 1,259 s on 16 vCPUs (AMD EPYC).", "RPBE relaxation and displacements, in VASP, in the small cell (73 atoms): 1,653 s on 16 vCPUs (Intel Xeon).", "r²SCAN single point at another spin, in VASP, in the small cell, 2 runs (73 atoms): 167 to 334 s each on 16 vCPUs (AMD EPYC, Intel Xeon)."]}